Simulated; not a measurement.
{"material": "P2₁2₁2₁ BaSiO₃(001) on I4₁/amd SrCu₂O₂(100)", "family": "junctions of semiconductors and insulators", "design": {"substrate": "SrCu2O2", "film": "BaSiO3", "fit": 1}, "method": "One abrupt interface between two stoichiometric slabs in vacuum, at 0 K, with the film strained to the substrate. Indices are on the axes of each space group's standard setting. Each crystal was relaxed beforehand in r²SCAN+rVV10 in VASP. The learned potential PET-MAD ranked its faces and endings, and with D3 chose the arrangement, and but for magnetic metals and some other magnets set the film's thinning and inner displacements and each slab's far face, which DFT holds as they are. r²SCAN+rVV10 in our DFT code (PAW, 480 eV, dipole correction) relaxed up to 6 Å on each side of the interface, and the same atoms of each slab alone, for up to three pairs of endings. The values are those of the pair with the highest work of separation less the cost of its two cuts, which is the potential's less what the bare slabs gain in DFT. Band edges are those of the unstrained bulk crystals in HSE06, plus any spin–orbit shift from r²SCAN in VASP, lined up by the atoms' potentials in each slab's middle, and followed to the interface along any field there.", "check_against_measurements": {"summary": "The valence offsets were compared with published measurements on 103 pairs, whatever face was measured, and the conduction offsets on 40, many of them derived from measured gaps. They were 0.91 and 0.93 eV off (root mean square). Half of the valence offsets were within 0.38 eV, but 19 missed by over 1 eV, and the worst by 3.9 eV. Sorted afterwards, those with a face that is said to be made neutral by a partly filled plane, or with a warning of a field, did no better than predicting no change, and those with a gap of over 6 eV were about 1.2 eV off. The work and the dipole are unchecked. About a fifth of the library was added after this comparison: most of its magnets, ordered alloys and semimetals, every crystal of over 24 atoms, and those with Pr, Nd or a noble gas.", "properties": {"valence offset": {"bar": "missed, with a mean error in a change of 0.92 eV, against a bar of 0.35 and 1.76 for predicting no change", "least_change_taken_as_resolved": "0.95 eV"}, "conduction offset": {"bar": "missed, with a mean error in a change of 0.70 eV, against a bar of 0.35 and 1.42 for predicting no change", "least_change_taken_as_resolved": "0.95 eV"}}}, "known_limit": "Our DFT code often warns that a k-mesh, which is shifted off Γ, lacks the crystal's symmetry. For 107 bulk crystals with that warning, the HSE06 gaps were within 0.1 eV of VASP's. Its effect on the slabs is untested.", "warnings": ["Nothing tests how far the two crystals would react in time, or whether this interface could be grown. Other faces, endings or oxygen contents can give very different values."], "caution": "Some of these results are doubtful; see the notes after them.", "substrate": {"formula": "SrCu2O2", "space_group": "I4_1/amd", "lattice_lengths_A": [5.418, 5.418, 9.833], "face": "(100)", "cells_in_the_ending": 1, "outer_planes_before_relaxing": "Cu, Sr₂Cu₂O₄ at 1.4 Å, Cu₂ at 2.7 Å (the cut goes through a plane of Cu₂, and leaves it partly filled, with Cu)", "on_the_relaxed_bare_face": "each element's outermost atom lies at a depth of 0.0 Å for Cu, 0.4 Å for O and 0.5 Å for Sr", "hse06_gap_eV": 3.09, "r2scan_rvv10_gap_without_spin_orbit_coupling_eV": 2.03, "spin_orbit_coupling_included": true, "bare_ionisation_energy_eV": 4.73, "bare_electron_affinity_eV": 1.64}, "film": {"formula": "BaSiO3", "space_group": "P2_12_12_1", "lattice_lengths_A": [4.569, 5.577, 12.419], "face": "(001)", "cells_in_the_ending": 1, "outer_planes_before_relaxing": "O, Ba at 0.3 Å, SiO at 1.0 Å, O at 1.5 Å", "on_the_relaxed_bare_face": "each element's outermost atom lies at a depth of 0.0 Å for O, 0.3 Å for Ba and 1.0 Å for Si", "note": "The lattice lengths are the unstrained crystal's, and the bare levels the strained film's.", "hse06_gap_eV": 6.46, "r2scan_rvv10_gap_without_spin_orbit_coupling_eV": 5.34, "spin_orbit_coupling_included": true, "bare_ionisation_energy_eV": 6.57, "bare_electron_affinity_eV": 0.11}, "fit": "4 cells of BaSiO₃(001) on 2 of SrCu₂O₂(100), with [2-10] along [010], in 106.6 Å² and 260 atoms; the film is strained by +4.9% and −0.4% in the plane and −1.5% along its normal", "values": {"valence_offset_eV": -2.73, "conduction_offset_eV": 0.64, "work_of_separation_J_per_m2": 0.92, "shortest_distance_across_A": 1.86, "interface_dipole_eV": -0.89, "alignment": "straddling (type I), with the lower conduction edge in SrCu₂O₂ and the higher valence edge in SrCu₂O₂"}, "standard_errors": {}, "definitions": {"valence_offset_eV": "The film's valence edge less the substrate's.", "conduction_offset_eV": "The film's conduction edge less the substrate's.", "work_of_separation_J_per_m2": "The energy to part the interface into two relaxed slabs, with the film still strained.", "shortest_distance_across_A": "The shortest distance between an atom of the substrate and one of the film.", "interface_dipole_eV": "How far joining raises the film's levels against the substrate's, from where a common vacuum level puts them."}, "search": ["the learned potential PET-MAD, with D3's dispersion, relaxed 32 placings, and has a work of separation of 1.01 J/m² for this one", "SrCu₂O₂ ends, before relaxing and in one cell of its face, in Cu, Sr₂Cu₂O₄ at 1.4 Å, Cu₂ at 2.7 Å (the cut goes through a plane of Cu₂, and leaves it partly filled, with Cu)", "BaSiO₃ ends, before relaxing and in one cell of its face, in O, Ba at 0.3 Å, SiO at 1.0 Å, O at 1.5 Å", "BaSiO₃ is chiral, and the search may have laid it in either hand"], "other_endings": [], "bonding": "shortest distance across 1.86 Å (O–Cu, the film's atom first); contacts within 1.17 times their covalent radii and 0.7 Å of both atoms' shortest: O–Cu 1.9 per nm² at 1.86–1.94 Å, O–Sr 3.8 per nm² at 2.47–2.69 Å, Ba–O 3.8 per nm² at 2.54–3.24 Å, Ba–Cu 2.8 per nm² at 3.18–3.25 Å", "structure": {"cell_A": [[-10.836, 0.0, 0.0], [-5.418, -9.833, 0.0], [0.0, 0.0, 50.4]], "symbols": "Cu Sr Sr Cu Cu O O O O Cu Cu Sr Sr Cu Cu O O O O Cu Cu Sr Sr Cu Cu O O O O Cu Cu Sr Sr Cu Cu O O O O Cu Cu Sr Sr Cu Cu O O O O Cu Cu Sr Sr Cu Cu O O O O Cu Cu Sr Sr Cu Cu O O O O Cu Cu Sr Sr Cu Cu O O O O Cu Cu Sr Sr Cu Cu O O O O Cu Cu Sr Sr Cu Cu O O O O Cu Cu Sr Sr Cu Cu O O O O Cu Cu Sr Sr Cu Cu O O O O Cu Cu Sr Sr Cu Cu O O O O Cu Cu Sr Sr Cu Cu O O O O Cu O Ba O Si O O Si O Ba O O Ba O Si O O Si O Ba O O Ba O Si O O Si O Ba O O Ba O Si O O Si O Ba O O Ba O Si O O Si O Ba O O Ba O Si O O Si O Ba O O Ba O Si O O Si O Ba O O Ba O Si O O Si O Ba O O Ba O Si O O Si O Ba O O Ba O Si O O Si O Ba O O Ba O Si O O Si O Ba O O Ba O Si O O Si O Ba O", "substrate_atoms": 140, "positions_from_the_learned_potential_A": [[-10.84, -9.29, 7.44], [-8.13, -7.5, 8.02], [-10.84, -4.94, 7.99], [-9.47, -1.36, 7.96], [-6.79, -1.36, 7.96], [-10.84, -7.45, 7.89], [-8.13, -5.14, 8.03], [-2.71, -0.14, 8.14], [-5.42, -2.55, 8.14], [-8.13, -3.86, 9.31], [-5.42, -8.29, 9.6], [-10.84, -2.48, 10.69], [-2.71, -0.08, 10.71], [-6.77, -6.19, 10.69], [-9.48, -6.19, 10.69], [-8.12, -2.56, 10.63], [-10.84, -9.81, 10.74], [-10.84, -4.94, 10.72], [-8.13, -7.44, 10.69], [-5.42, -8.64, 12.13], [-8.13, -3.74, 12.03], [-8.13, -7.37, 13.43], [-5.42, -4.92, 13.43], [-9.48, -1.23, 13.43], [-6.77, -1.23, 13.43], [-10.84, -7.36, 13.43], [-8.13, -4.93, 13.43], [-8.13, -9.82, 13.43], [-5.42, -2.47, 13.43], [-8.13, -3.69, 14.78], [-10.84, -8.6, 14.78], [-10.84, -2.46, 16.13], [-2.71, 0.0, 16.13], [-6.77, -6.15, 16.13], [-9.48, -6.15, 16.13], [-8.13, -2.44, 16.13], [-5.42, -0.01, 16.13], [-10.84, -4.9, 16.13], [-8.13, -7.39, 16.13], [-10.84, -8.6, 17.49], [-8.13, -3.69, 17.49], [-8.13, -7.37, 18.84], [-10.84, -4.92, 18.84], [-9.48, -1.23, 18.84], [-6.77, -1.23, 18.84], [-10.84, -7.36, 18.84], [-8.13, -4.93, 18.84], [-8.13, -9.82, 18.84], [-5.42, -2.47, 18.84], [-8.14, -3.7, 20.2], [-10.83, -8.63, 20.16], [-10.84, -2.47, 21.56], [-2.71, -0.06, 21.59], [-6.75, -6.23, 21.61], [-9.46, -6.21, 21.53], [-8.16, -2.5, 21.57], [-5.43, -0.04, 21.49], [-10.79, -4.94, 21.5], [-8.12, -7.45, 21.55], [-10.83, -8.61, 22.82], [-8.03, -3.74, 22.93], [-8.19, -7.39, 24.4], [-10.59, -4.95, 24.16], [-9.64, -1.13, 24.16], [-6.85, -1.07, 24.14], [-10.76, -7.42, 24.2], [-7.9, -4.86, 24.35], [-2.79, -0.06, 24.13], [-5.58, -2.39, 24.08], [-11.28, -8.74, 25.35], [-5.42, -9.29, 7.44], [-13.55, -7.5, 8.02], [-5.42, -4.94, 7.99], [-4.05, -1.36, 7.96], [-1.37, -1.36, 7.96], [-5.42, -7.45, 7.89], [-13.55, -5.14, 8.03], [-8.13, -0.14, 8.14], [-10.84, -2.55, 8.14], [-2.71, -3.86, 9.31], [-10.84, -8.29, 9.6], [-5.42, -2.48, 10.69], [-8.13, -0.08, 10.71], [-12.19, -6.19, 10.69], [-4.06, -6.19, 10.69], [-2.71, -2.56, 10.63], [-5.42, -9.81, 10.74], [-5.42, -4.94, 10.72], [-13.54, -7.44, 10.69], [-10.84, -8.64, 12.13], [-2.71, -3.74, 12.03], [-13.55, -7.37, 13.43], [-10.84, -4.92, 13.43], [-4.06, -1.23, 13.43], [-1.35, -1.23, 13.43], [-5.42, -7.36, 13.43], [-13.55, -4.93, 13.43], [-13.55, -9.82, 13.43], [-10.84, -2.47, 13.43], [-2.71, -3.69, 14.78], [-5.42, -8.6, 14.78], [-5.42, -2.46, 16.13], [-8.13, 0.0, 16.13], [-12.19, -6.15, 16.13], [-4.06, -6.15, 16.13], [-2.71, -2.44, 16.13], [-10.84, -0.01, 16.13], [-5.42, -4.9, 16.13], [-13.55, -7.39, 16.13], [-5.42, -8.6, 17.49], [-2.71, -3.69, 17.49], [-13.55, -7.37, 18.84], [-5.42, -4.92, 18.84], [-4.06, -1.23, 18.84], [-1.35, -1.23, 18.84], [-5.42, -7.36, 18.84], [-13.55, -4.93, 18.84], [-13.55, -9.82, 18.84], [-10.84, -2.47, 18.84], [-2.71, -3.8, 20.3], [-5.44, -8.54, 20.24], [-5.42, -2.49, 21.54], [-8.15, -0.0, 21.49], [-12.19, -6.13, 21.56], [-4.07, -6.17, 21.58], [-2.73, -2.61, 21.69], [-5.46, -9.76, 21.6], [-5.43, -4.95, 21.56], [-13.54, -7.38, 21.53], [-5.48, -8.5, 22.98], [-2.56, -3.81, 23.11], [-13.69, -7.39, 24.29], [-5.37, -4.78, 24.3], [-4.21, -1.2, 24.22], [-1.5, -1.42, 24.23], [-5.51, -7.54, 24.59], [-13.16, -4.99, 24.48], [-13.69, -9.78, 23.97], [-10.84, -2.51, 24.1], [-5.86, -9.32, 25.3], [-7.47, -4.11, 42.96], [-10.11, -3.91, 42.66], [-8.8, -1.54, 42.23], [-6.61, -4.96, 41.94], [-9.29, -6.53, 41.56], [-7.41, -5.04, 40.45], [-8.89, -5.75, 40.14], [-9.92, -4.53, 39.95], [-8.46, -2.11, 39.3], [-8.69, -6.79, 38.94], [-8.0, -3.17, 36.95], [-9.31, -5.92, 36.6], [-6.58, -5.82, 36.09], [-8.79, -2.4, 35.79], [-10.14, -3.33, 35.41], [-7.94, -2.38, 34.36], [-10.54, -4.11, 33.99], [-9.52, -5.32, 33.73], [-6.91, -5.27, 33.15], [-10.78, -3.04, 32.82], [-7.43, -4.18, 30.7], [-10.09, -3.77, 30.41], [-8.91, -1.35, 30.33], [-6.73, -5.1, 29.6], [-9.51, -6.32, 29.13], [-7.56, -5.09, 28.12], [-8.85, -6.09, 27.63], [-9.81, -5.25, 26.66], [-8.24, -2.95, 26.43], [-8.24, -7.44, 27.0], [-3.41, -1.65, 42.96], [-6.05, -1.46, 42.66], [-10.16, -8.91, 42.23], [-2.55, -2.5, 41.94], [-5.22, -4.08, 41.56], [-3.35, -2.58, 40.45], [-4.82, -3.29, 40.14], [-5.86, -2.07, 39.95], [-9.82, -9.49, 39.3], [-4.62, -4.33, 38.94], [-3.94, -0.71, 36.95], [-5.25, -3.47, 36.6], [-2.52, -3.36, 36.09], [-10.15, -9.77, 35.79], [-6.07, -0.87, 35.41], [-9.29, -9.76, 34.36], [-6.48, -1.65, 33.99], [-5.46, -2.87, 33.73], [-2.85, -2.81, 33.15], [-6.72, -0.58, 32.82], [-3.57, -1.98, 30.71], [-6.23, -1.54, 30.44], [-10.1, -8.87, 29.67], [-2.65, -2.63, 29.59], [-5.23, -4.45, 29.23], [-3.45, -2.87, 28.12], [-4.93, -3.6, 27.83], [-5.97, -2.41, 27.71], [-3.93, -0.22, 27.28], [-4.75, -4.69, 26.67], [-15.6, -9.03, 42.96], [-7.4, -8.83, 42.66], [-6.09, -6.45, 42.23], [-9.32, -0.04, 41.94], [-1.16, -1.62, 41.56], [-10.12, -0.13, 40.45], [-0.76, -0.83, 40.14], [-7.21, -9.44, 39.95], [-5.75, -7.03, 39.3], [-11.4, -1.88, 38.94], [-5.29, -8.09, 36.95], [-1.19, -1.01, 36.6], [-9.29, -0.9, 36.09], [-6.08, -7.32, 35.79], [-7.43, -8.25, 35.41], [-5.23, -7.3, 34.36], [-7.83, -9.03, 33.99], [-1.39, -0.41, 33.73], [-9.62, -0.36, 33.15], [-8.07, -7.96, 32.82], [-15.4, -8.79, 30.87], [-7.4, -8.87, 30.6], [-6.38, -6.61, 29.98], [-14.74, -9.75, 29.77], [-1.61, -1.39, 29.14], [-15.79, -9.83, 28.49], [-11.33, -1.21, 27.9], [-1.28, -0.5, 26.7], [-5.53, -7.22, 27.36], [-10.59, -2.6, 27.7], [-11.54, -6.57, 42.96], [-14.18, -6.37, 42.66], [-12.86, -3.99, 42.23], [-10.68, -7.42, 41.94], [-13.35, -8.99, 41.56], [-11.47, -7.5, 40.45], [-12.95, -8.21, 40.14], [-13.99, -6.98, 39.95], [-12.52, -4.57, 39.3], [-12.75, -9.25, 38.94], [-12.06, -5.63, 36.95], [-13.38, -8.38, 36.6], [-10.65, -8.28, 36.09], [-12.86, -4.86, 35.79], [-3.36, -5.79, 35.41], [-12.0, -4.84, 34.36], [-3.77, -6.57, 33.99], [-13.58, -7.78, 33.73], [-10.97, -7.73, 33.15], [-4.01, -5.5, 32.82], [-11.43, -6.77, 30.87], [-14.08, -6.38, 30.61], [-12.75, -4.01, 29.9], [-10.71, -7.38, 29.58], [-13.44, -8.96, 29.09], [-11.77, -7.19, 28.31], [-12.8, -8.33, 27.69], [-13.83, -7.44, 26.84], [-12.52, -4.75, 27.0], [-11.99, -9.47, 26.91]], "relaxed_positions_A": [[-10.84, -9.29, 7.44], [-8.13, -7.5, 8.02], [-10.84, -4.94, 7.99], [-9.47, -1.36, 7.96], [-6.79, -1.36, 7.96], [-10.84, -7.45, 7.89], [-8.13, -5.14, 8.03], [-2.71, -0.14, 8.14], [-5.42, -2.55, 8.14], [-8.13, -3.86, 9.31], [-5.42, -8.29, 9.6], [-10.84, -2.48, 10.69], [-2.71, -0.08, 10.71], [-6.77, -6.19, 10.69], [-9.48, -6.19, 10.69], [-8.12, -2.56, 10.63], [-10.84, -9.81, 10.74], [-10.84, -4.94, 10.72], [-8.13, -7.44, 10.69], [-5.42, -8.64, 12.13], [-8.13, -3.74, 12.03], [-8.13, -7.37, 13.43], [-5.42, -4.92, 13.43], [-9.48, -1.23, 13.43], [-6.77, -1.23, 13.43], [-10.84, -7.36, 13.43], [-8.13, -4.93, 13.43], [-8.13, -9.82, 13.43], [-5.42, -2.47, 13.43], [-8.13, -3.69, 14.78], [-10.84, -8.6, 14.78], [-10.84, -2.46, 16.13], [-2.71, 0.0, 16.13], [-6.77, -6.15, 16.13], [-9.48, -6.15, 16.13], [-8.13, -2.44, 16.13], [-5.42, -0.01, 16.13], [-10.84, -4.9, 16.13], [-8.13, -7.39, 16.13], [-10.84, -8.6, 17.49], [-8.13, -3.69, 17.49], [-8.13, -7.37, 18.84], [-10.84, -4.92, 18.84], [-9.48, -1.23, 18.84], [-6.77, -1.23, 18.84], [-10.84, -7.36, 18.84], [-8.13, -4.93, 18.84], [-8.13, -9.82, 18.84], [-5.42, -2.47, 18.84], [-8.14, -3.71, 20.21], [-10.83, -8.63, 20.16], [-10.84, -2.46, 21.54], [-2.71, -0.07, 21.57], [-6.75, -6.22, 21.61], [-9.46, -6.21, 21.53], [-8.16, -2.5, 21.58], [-5.42, -0.04, 21.49], [-10.79, -4.94, 21.5], [-8.12, -7.44, 21.59], [-10.83, -8.61, 22.82], [-8.03, -3.73, 22.95], [-8.18, -7.39, 24.36], [-10.59, -4.95, 24.12], [-9.65, -1.12, 24.16], [-6.85, -1.07, 24.13], [-10.75, -7.41, 24.21], [-7.9, -4.85, 24.39], [-2.8, -0.09, 24.17], [-5.59, -2.4, 24.08], [-11.3, -8.7, 25.36], [-5.42, -9.29, 7.44], [-13.55, -7.5, 8.02], [-5.42, -4.94, 7.99], [-4.05, -1.36, 7.96], [-1.37, -1.36, 7.96], [-5.42, -7.45, 7.89], [-13.55, -5.14, 8.03], [-8.13, -0.14, 8.14], [-10.84, -2.55, 8.14], [-2.71, -3.86, 9.31], [-10.84, -8.29, 9.6], [-5.42, -2.48, 10.69], [-8.13, -0.08, 10.71], [-12.19, -6.19, 10.69], [-4.06, -6.19, 10.69], [-2.71, -2.56, 10.63], [-5.42, -9.81, 10.74], [-5.42, -4.94, 10.72], [-13.54, -7.44, 10.69], [-10.84, -8.64, 12.13], [-2.71, -3.74, 12.03], [-13.55, -7.37, 13.43], [-10.84, -4.92, 13.43], [-4.06, -1.23, 13.43], [-1.35, -1.23, 13.43], [-5.42, -7.36, 13.43], [-13.55, -4.93, 13.43], [-13.55, -9.82, 13.43], [-10.84, -2.47, 13.43], [-2.71, -3.69, 14.78], [-5.42, -8.6, 14.78], [-5.42, -2.46, 16.13], [-8.13, 0.0, 16.13], [-12.19, -6.15, 16.13], [-4.06, -6.15, 16.13], [-2.71, -2.44, 16.13], [-10.84, -0.01, 16.13], [-5.42, -4.9, 16.13], [-13.55, -7.39, 16.13], [-5.42, -8.6, 17.49], [-2.71, -3.69, 17.49], [-13.55, -7.37, 18.84], [-5.42, -4.92, 18.84], [-4.06, -1.23, 18.84], [-1.35, -1.23, 18.84], [-5.42, -7.36, 18.84], [-13.55, -4.93, 18.84], [-13.55, -9.82, 18.84], [-10.84, -2.47, 18.84], [-2.71, -3.8, 20.3], [-5.44, -8.55, 20.24], [-5.42, -2.49, 21.51], [-8.15, -0.01, 21.48], [-12.19, -6.13, 21.56], [-4.07, -6.17, 21.59], [-2.74, -2.61, 21.69], [-5.45, -9.76, 21.61], [-5.43, -4.94, 21.58], [-13.54, -7.38, 21.56], [-5.48, -8.49, 22.98], [-2.56, -3.8, 23.11], [-13.69, -7.39, 24.27], [-5.35, -4.78, 24.28], [-4.2, -1.24, 24.21], [-1.5, -1.44, 24.23], [-5.52, -7.53, 24.6], [-13.14, -4.99, 24.49], [-13.7, -9.78, 23.98], [-10.83, -2.52, 24.12], [-5.89, -9.35, 25.26], [-7.46, -4.14, 42.91], [-10.1, -3.94, 42.61], [-8.79, -1.57, 42.18], [-6.6, -4.99, 41.89], [-9.28, -6.56, 41.5], [-7.4, -5.07, 40.4], [-8.88, -5.78, 40.09], [-9.91, -4.56, 39.9], [-8.45, -2.14, 39.25], [-8.68, -6.82, 38.89], [-7.99, -3.2, 36.9], [-9.3, -5.95, 36.55], [-6.57, -5.85, 36.04], [-8.78, -2.43, 35.74], [-10.13, -3.36, 35.36], [-7.93, -2.41, 34.31], [-10.53, -4.14, 33.94], [-9.51, -5.35, 33.68], [-6.9, -5.3, 33.1], [-10.77, -3.07, 32.77], [-7.43, -4.15, 30.68], [-10.09, -3.76, 30.33], [-8.94, -1.33, 30.36], [-6.72, -5.08, 29.59], [-9.5, -6.33, 29.15], [-7.55, -5.1, 28.11], [-8.86, -6.09, 27.63], [-9.83, -5.24, 26.69], [-8.24, -2.97, 26.36], [-8.27, -7.45, 27.01], [-3.4, -1.68, 42.91], [-6.04, -1.49, 42.61], [-10.14, -8.94, 42.18], [-2.54, -2.53, 41.89], [-5.21, -4.11, 41.5], [-3.34, -2.61, 40.4], [-4.81, -3.32, 40.09], [-5.85, -2.1, 39.9], [-9.81, -9.52, 39.25], [-4.61, -4.36, 38.89], [-3.93, -0.74, 36.9], [-5.24, -3.5, 36.55], [-2.51, -3.39, 36.04], [-10.14, -9.8, 35.74], [-6.06, -0.9, 35.36], [-9.28, -9.79, 34.31], [-6.47, -1.68, 33.94], [-5.45, -2.9, 33.68], [-2.83, -2.84, 33.1], [-6.7, -0.61, 32.77], [-3.6, -1.95, 30.71], [-6.24, -1.49, 30.35], [-10.12, -8.86, 29.69], [-2.67, -2.61, 29.59], [-5.23, -4.43, 29.22], [-3.44, -2.86, 28.12], [-4.93, -3.59, 27.81], [-5.98, -2.41, 27.67], [-3.93, -0.22, 27.2], [-4.71, -4.68, 26.66], [-15.59, -9.06, 42.91], [-7.39, -8.86, 42.61], [-6.08, -6.48, 42.18], [-9.31, -0.07, 41.89], [-1.15, -1.65, 41.5], [-10.11, -0.16, 40.4], [-0.75, -0.86, 40.09], [-7.2, -9.47, 39.9], [-5.74, -7.06, 39.25], [-11.39, -1.91, 38.89], [-5.28, -8.12, 36.9], [-1.18, -1.04, 36.55], [-9.28, -0.93, 36.04], [-6.07, -7.35, 35.74], [-7.42, -8.28, 35.36], [-5.22, -7.33, 34.31], [-7.82, -9.06, 33.94], [-1.38, -0.44, 33.68], [-9.61, -0.39, 33.1], [-8.06, -7.99, 32.77], [-15.39, -8.76, 30.89], [-7.42, -8.84, 30.51], [-6.37, -6.58, 30.01], [-14.75, -9.73, 29.78], [-1.6, -1.4, 29.16], [-15.81, -9.78, 28.52], [-11.33, -1.19, 27.92], [-1.29, -0.47, 26.73], [-5.55, -7.21, 27.28], [-10.57, -2.57, 27.72], [-11.53, -6.6, 42.91], [-14.17, -6.4, 42.61], [-12.85, -4.02, 42.18], [-10.67, -7.45, 41.89], [-13.34, -9.02, 41.5], [-11.46, -7.53, 40.4], [-12.94, -8.24, 40.09], [-13.98, -7.01, 39.9], [-12.51, -4.6, 39.25], [-12.74, -9.28, 38.89], [-12.05, -5.66, 36.9], [-13.37, -8.41, 36.55], [-10.64, -8.31, 36.04], [-12.85, -4.89, 35.74], [-3.35, -5.82, 35.36], [-11.99, -4.87, 34.31], [-3.76, -6.6, 33.94], [-13.57, -7.81, 33.68], [-10.96, -7.76, 33.1], [-4.0, -5.53, 32.77], [-11.45, -6.75, 30.86], [-14.1, -6.36, 30.52], [-12.78, -3.99, 29.95], [-10.72, -7.37, 29.58], [-13.43, -8.97, 29.1], [-11.78, -7.18, 28.32], [-12.8, -8.32, 27.7], [-13.85, -7.43, 26.87], [-12.54, -4.74, 26.95], [-11.99, -9.46, 26.91]], "largest_force_eV_per_A": 0.036}, "notes_on_the_results": {"warnings": ["SrCu₂O₂'s bare levels, and so the dipole, are those of its partly filled plane, and may be far from a real surface's. So may the line-up, where the crystals hardly bond.", "The slab of BaSiO₃ carries a field, by which its levels are put 0.26 eV lower at the interface than in its middle. The values are less sure for that.", "The joined cell has rearranged, moving an atom of O in BaSiO₃ by 1.5 Å, and another search could end elsewhere."]}, "run_times": ["structure search with the learned potential PET-MAD and D3 (260 atoms): 790 s on 16 vCPUs (AMD EPYC).", "r²SCAN+rVV10 potentials and edges of a bulk crystal in our DFT code, 2 runs (10 to 20 atoms): 8 to 14 s each on 16 vCPUs (AMD EPYC, Intel Xeon).", "HSE06 band edges of a bulk crystal in our DFT code, 2 runs (10 to 20 atoms): 11 to 12 s each on 16 vCPUs (AMD EPYC).", "r²SCAN+rVV10 relaxation of a slab in our DFT code, 3 runs (120 to 260 atoms): 108 to 2,687 s each on 16 vCPUs (Intel Xeon).", "r²SCAN+rVV10 single point of a slab in our DFT code, 3 runs (120 to 260 atoms): 69 to 475 s each on 16 vCPUs (Intel Xeon)."]}